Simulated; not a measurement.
{"material": "P-3m1 PtTe₂(0001) on R-3m RbTbS₂(0001)", "family": "metals on semiconductors and insulators", "design": {"substrate": "RbTbS2", "film": "PtTe2", "fit": 1}, "method": "One abrupt interface between two stoichiometric slabs in vacuum, at 0 K, with the film strained to the substrate. Indices are on the axes of each space group's standard setting. Each crystal was relaxed beforehand in r²SCAN+rVV10 in VASP. The learned potential PET-MAD ranked its faces and endings, and with D3 chose the arrangement, and but for magnetic metals and some other magnets set the film's thinning and inner displacements and each slab's far face, which DFT holds as they are. r²SCAN+rVV10 in our DFT code (PAW, 480 eV, dipole correction) relaxed up to 6 Å on each side of the interface, and the same atoms of each slab alone, for up to three pairs of endings. The values are those of the pair with the highest work of separation less the cost of its two cuts, which is the potential's less what the bare slabs gain in DFT. Band edges are those of the unstrained bulk crystals in HSE06, plus any spin–orbit shift from r²SCAN in VASP, lined up by the atoms' potentials in each slab's middle, and followed to the interface along any field there.", "check_against_measurements": {"summary": "The barriers were compared with published measurements on 249 pairs, whatever face was measured and with a pair's two barriers related by its measured gap, and were 0.45 eV off for electrons and 0.53 for holes (root mean square), with the largest misses on wide gaps. Their differences between two substrates under one metal beat predicting none, though for electrons only narrowly without the gaps of over 5 eV, but those between two metals on one substrate didn't: they were 0.44 eV off against 0.38, though 70% of those measured at 0.2 eV or more had the right sign. The works were compared with those of 62 pairs, mostly from liquid drops on ceramics or glass and then raised by 28% (the median by which the solid metals' calculated surface energies exceed their liquids' measured surface tensions), and were 0.76 J/m² too high on average, most of all on nitrides, SiC and diamond, and their differences were worse than predicting none (1.04 against 0.54 J/m²). The dipole is unchecked. Where two metals' barriers were calculated to differ by 0.65 eV or more, the measured difference was typically a third of that, so a ranking of metals is the calculation's, and may not hold in real contacts. The 25 electron barriers that were calculated at 0.6 eV or less, with 1.5 eV or more for holes, were 0.5 eV too low on average. About a fifth of the library was added after this comparison: most of its magnets, ordered alloys and semimetals, every crystal of over 24 atoms, and those with Pr, Nd or a noble gas. Eleven electron barriers with those metals, seven of them Cr's, were then 0.77 eV off, or 0.43 without Cr on BN, which was 2.2 eV too low. Three more were stopped unfinished.", "properties": {"electron barrier": {"bar": "missed, with an error in a change of substrate of 0.63 eV, against a bar of 0.40 and 1.31 for predicting no change", "least_change_taken_as_resolved": "0.65 eV"}, "hole barrier": {"bar": "missed, with an error in a change of substrate of 0.80 eV, against a bar of 0.40 and 1.71 for predicting no change", "least_change_taken_as_resolved": "0.8 eV"}}, "failed": {"a barrier's change between two metals on one substrate": "an error of 0.44 eV, against a bar of 0.40 and 0.38 for predicting no change", "work of separation": "an error in a change of 1.04 J/m², against a bar of 0.45 and 0.54 for predicting no change"}}, "known_limit": "Against measurements of liquid metals on crystals with a gap, this method's works of separation did worse than predicting no change. They are those of ideal, clean faces, and can be many times the measured ones, above all on diamond, SiC and nitrides. Where our DFT code holds a lanthanide's 4f shell in the core, it uses pslibrary's PAW files with an added f projector. That projector was set by agreement with VASP, so a repeat in VASP isn't wholly independent.", "warnings": ["The 4f electrons of Tb are held in the core, as for a trivalent atom, by pslibrary's PAW files with an added f projector that was set by agreement with VASP.", "Nothing tests how far the two crystals would react in time, or whether this interface could be grown. Other faces, endings or oxygen contents can give very different values."], "caution": "Some of these results are doubtful; see the notes after them.", "substrate": {"formula": "RbTbS2", "space_group": "R-3m", "lattice_lengths_A": [4.062, 4.062, 22.829], "face": "(0001)", "cells_in_the_ending": 2, "outer_planes_before_relaxing": "Rb, S₂ at 2.3 Å", "on_the_relaxed_bare_face": "each element's outermost atom lies at a depth of 0.0 Å for Rb, 2.0 Å for S and 3.5 Å for Tb", "hse06_gap_eV": 3.13, "r2scan_rvv10_gap_without_spin_orbit_coupling_eV": 2.59, "spin_orbit_coupling_included": true, "bare_ionisation_energy_eV": 2.17, "bare_electron_affinity_eV": -0.96}, "film": {"formula": "PtTe2", "space_group": "P-3m1", "lattice_lengths_A": [4.042, 4.042, 5.304], "face": "(0001)", "cells_in_the_ending": 1, "outer_planes_before_relaxing": "Te, Pt at 1.4 Å, Te at 2.7 Å", "on_the_relaxed_bare_face": "each element's outermost atom lies at a depth of 0.0 Å for Te and 1.4 Å for Pt", "note": "The lattice lengths are the unstrained crystal's, and the bare levels the strained film's.", "bare_work_function_eV": 4.5}, "fit": "2 cells of PtTe₂(0001) on 2 of RbTbS₂(0001), with [11-20] along [11-20], in 28.6 Å² and 42 atoms; the film is strained by +0.5% and +0.5% in the plane and −0.6% along its normal", "values": {"electron_barrier_eV": 2.86, "hole_barrier_eV": 0.26, "work_of_separation_J_per_m2": 0.3, "shortest_distance_across_A": 3.8, "interface_dipole_eV": 2.6}, "standard_errors": {"electron_barrier_eV": 0.2, "hole_barrier_eV": 0.2, "interface_dipole_eV": 0.2}, "definitions": {"electron_barrier_eV": "The substrate's conduction edge less the Fermi level.", "hole_barrier_eV": "The Fermi level less the substrate's valence edge.", "work_of_separation_J_per_m2": "The energy to part the interface into two relaxed slabs, with the film still strained.", "shortest_distance_across_A": "The shortest distance between an atom of the substrate and one of the film.", "interface_dipole_eV": "How far joining raises the film's levels against the substrate's, from where a common vacuum level puts them.", "standard_errors": "Rough allowances for tied endings, a field in a slab, charge in r²SCAN's bands or a semimetal's gap on the k-mesh. They aren't statistical, and leave out the method's own error."}, "search": ["the learned potential PET-MAD, with D3's dispersion, relaxed 32 placings, and has a work of separation of 0.44 J/m² for this one", "RbTbS₂(0001) is made neutral by a partly filled outer plane, and ends, before relaxing and in 2 cells of its face, in Rb, S₂ at 2.3 Å", "PtTe₂ ends, before relaxing and in one cell of its face, in Te, Pt at 1.4 Å, Te at 2.7 Å", "the potential has no spin, and was given Y in place of Tb"], "other_endings": [], "bonding": "shortest distance across 3.80 Å (Te–Rb, the film's atom first); contacts within 1.17 times their covalent radii and 0.7 Å of both atoms' shortest: Te–Rb 10.5 per nm² at 3.80–3.84 Å", "structure": {"cell_A": [[-2.031, 3.518, 0.0], [-6.093, -3.518, 0.0], [0.0, 0.0, 51.84]], "symbols": "Rb S S Tb Tb S S Rb Rb S S Tb Tb S S Rb Rb S S Tb Tb S S Rb Te Pt Te Te Pt Te Te Pt Te Te Pt Te Te Pt Te Te Pt Te", "substrate_atoms": 24, "positions_from_the_learned_potential_A": [[-4.09, -0.02, 6.62], [-6.09, -1.17, 8.69], [-2.04, -1.18, 8.66], [-2.02, 1.18, 10.11], [-4.09, -2.36, 10.16], [-4.05, 0.01, 11.62], [-0.02, -0.01, 11.61], [-4.06, 2.35, 13.92], [-6.09, -1.17, 13.92], [-4.06, -2.35, 16.25], [-2.03, 1.17, 16.25], [0.0, 0.0, 17.73], [-4.06, 0.0, 17.73], [-2.03, -1.17, 19.21], [-6.09, -1.17, 19.21], [-2.03, 1.17, 21.53], [-6.09, 1.17, 21.53], [-4.08, -0.01, 23.77], [-6.08, -3.51, 23.77], [-6.11, -1.19, 25.32], [-4.05, 2.35, 25.27], [-2.04, 1.17, 26.7], [-4.05, -2.34, 26.73], [-4.04, 0.02, 28.88], [-4.01, 2.37, 45.22], [-4.01, 0.02, 43.85], [-1.98, 1.2, 42.5], [-1.98, -1.14, 39.87], [-4.01, 0.03, 38.51], [-1.98, 1.21, 37.16], [-1.98, -1.14, 34.53], [-4.01, 0.03, 33.17], [-1.97, 1.21, 31.81], [-6.04, -1.15, 45.22], [-8.07, 0.02, 43.85], [-6.04, 1.2, 42.5], [-6.04, -1.14, 39.87], [-6.04, -3.49, 38.51], [-4.01, -2.31, 37.16], [-6.04, -1.14, 34.54], [-6.05, -3.49, 33.17], [-4.02, -2.32, 31.82]], "relaxed_positions_A": [[-4.09, -0.02, 6.62], [-6.09, -1.17, 8.69], [-2.04, -1.18, 8.66], [-2.02, 1.18, 10.11], [-4.09, -2.36, 10.16], [-4.05, 0.01, 11.62], [-0.02, -0.01, 11.61], [-4.06, 2.35, 13.92], [-6.09, -1.17, 13.92], [-4.06, -2.35, 16.25], [-2.03, 1.17, 16.25], [0.0, 0.0, 17.73], [-4.06, 0.0, 17.73], [-2.03, -1.17, 19.21], [-6.09, -1.17, 19.21], [-2.03, 1.17, 21.53], [-6.09, 1.17, 21.53], [-4.07, -0.01, 23.83], [-6.08, -3.51, 23.83], [-6.11, -1.18, 25.35], [-4.05, 2.35, 25.3], [-2.04, 1.17, 26.76], [-4.05, -2.34, 26.78], [-4.05, 0.01, 28.88], [-4.02, 2.36, 45.19], [-4.02, 0.02, 43.82], [-1.99, 1.19, 42.47], [-1.98, -1.14, 39.84], [-4.01, 0.03, 38.48], [-1.98, 1.2, 37.13], [-1.98, -1.14, 34.58], [-4.01, 0.03, 33.24], [-1.98, 1.21, 31.87], [-6.05, -1.16, 45.19], [-8.08, 0.02, 43.82], [-6.05, 1.19, 42.47], [-6.04, -1.14, 39.84], [-6.04, -3.49, 38.48], [-4.01, -2.32, 37.13], [-6.04, -1.14, 34.6], [-6.05, -3.49, 33.25], [-4.02, -2.32, 31.88]], "largest_force_eV_per_A": 0.019}, "notes_on_the_results": {"warnings": ["RbTbS₂'s bare levels, and so the dipole, are those of its partly filled plane, and may be far from a real surface's. So may the line-up, where the crystals hardly bond.", "The Fermi level has reached r²SCAN's own valence band, whose carriers hold it back, so the barriers are less sure. The edges are read just behind the relaxed atoms."]}, "run_times": ["structure search with the learned potential PET-MAD and D3 (42 atoms): 81 s on 16 vCPUs (AMD EPYC).", "r²SCAN+rVV10 potentials and edges of a bulk crystal in our DFT code (4 atoms): 5 s on 16 vCPUs (AMD EPYC).", "HSE06 band edges of a bulk crystal in our DFT code (4 atoms): 20 s on 16 vCPUs (AMD EPYC).", "r²SCAN+rVV10 relaxation of a slab in our DFT code, 3 runs (18 to 42 atoms): 35 to 222 s each on 16 vCPUs (AMD EPYC, Intel Xeon).", "r²SCAN+rVV10 single point of a slab in our DFT code, 3 runs (18 to 42 atoms): 37 to 249 s each on 16 vCPUs (Intel Xeon)."]}